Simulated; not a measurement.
{"series": "Thermal ALD from MoCl5 and Si2H6", "what_changes": "the film or its face", "about": "These values are gathered from the members' own records, and the series may have further members that aren't given here. A pair of members is compared in the methods that have both. The methods disagree on it if two put it in opposite orders, each by more than any stated margin, and it's otherwise too close to tell if one is within that margin. Signs are counted likewise. A percentage is null where the mean size is within the margin. Agreement between methods doesn't show that they're right.", "quantities": [{"quantity": "the lowest temperature at which the film grows, limited or not, in K", "methods_and_checks": ["Our own mean-field simulations of thermal ALD on one face of the film, every 25 °C from 50 to 650 °C, with rate constants from plane-wave DFT: rev-vdW-DF2's structures and vibrations, and each functional's single points. Doses are 10 Pa of the precursor for 2 s and 100 Pa of each co-reactant for 10 s. optB88-vdW is close kin to rev-vdW-DF2, and RPBE has no dispersion, which can give a molecule a false barrier to landing. The model has only the film's own surface and buries free carbon only where a quantity says so, so it can miss the decomposition that ends a real window. It assumes that by-products never return, so that an uphill cycle can run, that a dose of Si or B limits itself, and that just one layer of a compound film can react in a cycle, and mixes freely. It also assumes that H and a co-reactant's own species don't crowd the precursor's, though in DFT's layers they do. Many windows rest on that, so a note gives rev-vdW-DF2's value with shared crowding where it differs. Each cycle has its own list of steps, whose choice can change a carbon-bearing precursor's growth hundreds of times, and decide whether there is any. A full layer can jam, since a step's products need their whole size in it, which can give a false lack of growth. Growth can be very sensitive to those sizes: making one residue 7% smaller cut one cycle's a hundredfold, and giving fragments that differ only in H their own sizes, in place of one, moved some onsets by over 200 K, in several functionals alike. Growth counts as the film's where it's near its composition, the precursor doesn't go on depositing with its residues, and no one foreign solid stays favoured, with over one atom a nm² of its foreign elements on the face, through all the doses (in unlimited growth, the precursor's) of the last cycle, or of most of the last ones where they swing. One usually is after some dose, so a real film may be impure. Growth doesn't count as self-limited where a longer dose of the precursor, or of a co-reactant with Al or Zn, was found to raise the deposit steeply, to several layers. All four functionals put every checked deposition from a halide, a carbonyl or RuO4 too far uphill, by about half of its enthalpy's mean size, so a lack of growth, or etching, may be false even where they agree. This model missed our pass mark against published processes (70% of each outcome right, and temperatures within 50 K, better than guessing their median and 75% in order). So did an earlier version, whose cases guided its changes. It ran at its own doses, on flat faces, and is fitted to no case, but wasn't built blind to any. Growth counted, self-limited or not, at any temperature that the paper tried, unless one foreign solid stayed favoured. The figures are rev-vdW-DF2's. Its new cases are too few for a pass. Of 6 processes that grew the metal, it grew it in 3, but all of those are just old cases with one more dose. In 6 that grew an oxide or a nitride, it grew no metal, but nothing else either. For 7 precursors, its temperatures of decomposition were a mean 219 K from the published ones (42% of the absolute temperature; +162 K with its sign), or 120 K (23%; +40 K) if their carbon can become graphite, against 85 K for guessing their median. Many of the published ones are only upper bounds, and one is disputed. On the old cases, which are no test of the changes, it grew the metal in 19 of the 24 that did (RPBE in 4, and rev-vdW-DF2 in 2 if every adsorbate crowds every other), and wrongly in 3 of the 11 that didn't. It was off by 78 K (16%; +58 K) in 18 lowest reported temperatures of growth, against 47 K for guessing, and by 267 K (50%; +255 K) in 8 of decomposition, or 126 K (24%; +37 K) with graphite, against 86 K. Temperatures outside 50 to 650 °C count as those ends, and without graphite 9 of the 15 precursors didn't decompose below 650 °C. Most of the processes that grew the metal burn the ligands of Ru, Rh or Ir, and none confirms the model's growth from a chloride, or of a silicide or an aluminide. The model also missed our pass mark on published processes for Co, Cu, Ni, Pt, W and four nitrides, with no silicide or aluminide among them. They were listed beforehand, but the model was then changed after runs on closely related cycles, and a few weren't calculated. In rev-vdW-DF2 it grew the metal in 13 of 15 that did (7 if every adsorbate crowds every other, and 4 in RPBE), though two of those were only a Cu precursor's own decomposition. The count stayed at 13 until more of nitrogen's steps were added, which made it 14, but that came after these results had been seen, so the gain is no test. It grew the metal in just 2 of 12 more that had been set aside as poorer tests. It grew a conducting nitride in 2 of 10 that did, and only from 450 °C. Of 28 that gave an oxide, another nitride or nothing, it wrongly grew the conductor in 11 (4 with that crowding), and nothing in 14. With O₂ or O₃ as the only co-reactant, all 12 processes of Co, Cu, Ni and W really gave oxides, but it gave the metal in 7. It was off by a mean 122 K (23% of the absolute temperature; +89 K with its sign) in 11 lowest reported temperatures of growth, most of all on the nitrides, against 79 K for guessing their median. In 11 temperatures of decomposition, many only bounds and none on Cu or Ni, it was off by 264 K (51%; +264 K), or 135 K (26%; +84 K) with graphite, against 66 K. Those figures count as 650 °C the 2 that didn't grow below that, and the 7 that didn't decompose (1 with graphite)."], "members": [{"member": "Mo(110)", "note": "With shared crowding, 773 K. At 400 °C rev-vdW-DF2 favours solid MoCl2 after MoCl5, by 0.37 eV an atom; and MoSi2 after Si2H6, by 0.58 eV an atom. The model keeps such atoms on top, for another dose to remove, so a real film may be less pure, or that solid. MoCl4 leaves as fast as its vapour pressure in the model allows at 50 to 75 °C in optB88-vdW. That rate is an upper bound, and the pressure can be several powers of ten off, so any etching, onset or end of growth there is unsure. ", "rev-vdW-DF2": 648.0, "r²SCAN+rVV10": 698.0, "optB88-vdW": 348.0, "RPBE": 648.0}, {"member": "Mo(111)", "note": "None up to 923 K in RPBE. With shared crowding, none. At 450 °C rev-vdW-DF2 favours solid MoCl2 after MoCl5, by 0.33 eV an atom; and MoSi2 after Si2H6, by 0.67 eV an atom. The model keeps such atoms on top, for another dose to remove, so a real film may be less pure, or that solid. MoCl4 leaves as fast as its vapour pressure in the model allows at 75 °C in optB88-vdW. That rate is an upper bound, and the pressure can be several powers of ten off, so any etching, onset or end of growth there is unsure.", "rev-vdW-DF2": 723.0, "r²SCAN+rVV10": 773.0, "optB88-vdW": 723.0}, {"member": "Mo(321)", "note": "With shared crowding, 648 K. The cycles already deposit from 348 K in optB88-vdW (solid Mo3Si), and only the favouring of that solid keeps this from counting. How much of it would form wasn't calculated. At 300 °C rev-vdW-DF2 favours solid MoCl2 after MoCl5, by 0.43 eV an atom; and MoSi2 after Si2H6, by 1.06 eV an atom. The model keeps such atoms on top, for another dose to remove, so a real film may be less pure, or that solid. In the model all sites are alike, and each fragment and top has the best place that was found, so on this face every site can act as the step's edge, and the terraces have no paths of their own. MoCl4 leaves as fast as its vapour pressure in the model allows at 75 °C in optB88-vdW. That rate is an upper bound, and the pressure can be several powers of ten off, so any etching, onset or end of growth there is unsure. Up to 400 °C the film is etched as MoCl4 in only some functionals (350 to 400 °C in RPBE), so that may be their error.", "rev-vdW-DF2": 473.0, "r²SCAN+rVV10": 523.0, "optB88-vdW": 473.0, "RPBE": 398.0}, {"member": "Mo₃Si(110)", "note": "None up to 923 K in rev-vdW-DF2, r²SCAN+rVV10, optB88-vdW and RPBE. MoCl4 leaves as fast as its vapour pressure in the model allows at 75 °C in optB88-vdW. That rate is an upper bound, and the pressure can be several powers of ten off, so any etching, onset or end of growth there is unsure. At 150 °C in RPBE the cycles don't settle, but swing, and their mean is given. Such swings need the model's uniform layer, and may not be real. In rev-vdW-DF2 at 50 to 400 °C a dose converts or removes nearly all of the main solid in the one layer within reach, so with a deeper reach it might go on."}, {"member": "Mo₅Si₃(110)", "note": "None up to 923 K in rev-vdW-DF2, r²SCAN+rVV10, optB88-vdW and RPBE. MoCl4 leaves as fast as its vapour pressure in the model allows at 50 to 75 °C in optB88-vdW. That rate is an upper bound, and the pressure can be several powers of ten off, so any etching, onset or end of growth there is unsure. In rev-vdW-DF2 at 200 to 400 °C a dose converts or removes nearly all of the main solid in the one layer within reach, so with a deeper reach it might go on."}, {"member": "hexagonal MoSi₂(10-11)", "note": "None up to 923 K in rev-vdW-DF2, r²SCAN+rVV10, optB88-vdW and RPBE. MoCl4 leaves as fast as its vapour pressure in the model allows at 75 °C in optB88-vdW. That rate is an upper bound, and the pressure can be several powers of ten off, so any etching, onset or end of growth there is unsure. In rev-vdW-DF2 at 75 to 400 °C a dose converts or removes nearly all of the main solid in the one layer within reach, so with a deeper reach it might go on. Near or below the simulated amounts of Cl*, DFT's layers rebuild the face or react, so their saturation is unsure, and a real face may go on reacting."}, {"member": "tetragonal MoSi₂(110)", "note": "None up to 923 K in RPBE. With shared crowding, 473 K. At 375 °C rev-vdW-DF2 favours solid MoCl2 after MoCl5, by 0.45 eV an atom. The model keeps such atoms on top, for another dose to remove, so a real film may be less pure, or that solid. MoCl4 leaves as fast as its vapour pressure in the model allows at 50 to 75 °C in optB88-vdW. That rate is an upper bound, and the pressure can be several powers of ten off, so any etching, onset or end of growth there is unsure. Up to 400 °C the film is etched as MoCl4 in only some functionals (375 to 400 °C in RPBE), so that may be their error. In rev-vdW-DF2 at 100 to 400 °C a dose converts or removes nearly all of the main solid in the one layer within reach, so with a deeper reach it might go on.", "rev-vdW-DF2": 598.0, "r²SCAN+rVV10": 748.0, "optB88-vdW": 573.0}, {"member": "tetragonal MoSi₂(112)", "note": "None up to 923 K in rev-vdW-DF2, r²SCAN+rVV10, optB88-vdW and RPBE. In rev-vdW-DF2 at 200 to 400 °C a dose converts or removes nearly all of the main solid in the one layer within reach, so with a deeper reach it might go on. Near or below the simulated amounts of Cl* and Si*, DFT's layers rebuild the face or react, so their saturation is unsure, and a real face may go on reacting."}], "agreement": {"margin": 25.0, "all methods but RPBE": {"on_each_member's_sign": {"agree": 4, "disagree": 0}, "on_each_pair's_order": {"agree": 3, "disagree": 2, "too_close_to_tell": 1}}, "all methods": {"on_each_member's_sign": {"agree": 4, "disagree": 0}, "on_each_pair's_order": {"agree": 3, "disagree": 2, "too_close_to_tell": 1}}, "r²SCAN+rVV10 against rev-vdW-DF2": {"on_each_member's_sign": {"agree": 4, "disagree": 0}, "on_each_pair's_order": {"agree": 4, "disagree": 1, "too_close_to_tell": 1}, "mean_difference": 75.0, "mean_absolute_difference_as_percent_of_the_mean_size": 12.3, "mean_absolute_difference_in_changes_between_members_as_percent_of_their_mean_size": 37.5}, "optB88-vdW against rev-vdW-DF2": {"on_each_member's_sign": {"agree": 4, "disagree": 0}, "on_each_pair's_order": {"agree": 4, "disagree": 2}, "mean_difference": -81.2, "mean_absolute_difference_as_percent_of_the_mean_size": 13.3, "mean_absolute_difference_in_changes_between_members_as_percent_of_their_mean_size": 115.6}, "RPBE against rev-vdW-DF2": {"on_each_member's_sign": {"agree": 2, "disagree": 0}, "on_each_pair's_order": {"agree": 1, "disagree": 0}, "mean_difference": -37.5, "mean_absolute_difference_as_percent_of_the_mean_size": 6.7, "mean_absolute_difference_in_changes_between_members_as_percent_of_their_mean_size": 42.9}}}, {"quantity": "the width of the film's window of self-limited growth up to 400 °C, in K (25 for each temperature in it)", "methods_and_checks": ["Our own mean-field simulations of thermal ALD on one face of the film, every 25 °C from 50 to 650 °C, with rate constants from plane-wave DFT: rev-vdW-DF2's structures and vibrations, and each functional's single points. Doses are 10 Pa of the precursor for 2 s and 100 Pa of each co-reactant for 10 s. optB88-vdW is close kin to rev-vdW-DF2, and RPBE has no dispersion, which can give a molecule a false barrier to landing. The model has only the film's own surface and buries free carbon only where a quantity says so, so it can miss the decomposition that ends a real window. It assumes that by-products never return, so that an uphill cycle can run, that a dose of Si or B limits itself, and that just one layer of a compound film can react in a cycle, and mixes freely. It also assumes that H and a co-reactant's own species don't crowd the precursor's, though in DFT's layers they do. Many windows rest on that, so a note gives rev-vdW-DF2's value with shared crowding where it differs. Each cycle has its own list of steps, whose choice can change a carbon-bearing precursor's growth hundreds of times, and decide whether there is any. A full layer can jam, since a step's products need their whole size in it, which can give a false lack of growth. Growth can be very sensitive to those sizes: making one residue 7% smaller cut one cycle's a hundredfold, and giving fragments that differ only in H their own sizes, in place of one, moved some onsets by over 200 K, in several functionals alike. Growth counts as the film's where it's near its composition, the precursor doesn't go on depositing with its residues, and no one foreign solid stays favoured, with over one atom a nm² of its foreign elements on the face, through all the doses (in unlimited growth, the precursor's) of the last cycle, or of most of the last ones where they swing. One usually is after some dose, so a real film may be impure. Growth doesn't count as self-limited where a longer dose of the precursor, or of a co-reactant with Al or Zn, was found to raise the deposit steeply, to several layers. All four functionals put every checked deposition from a halide, a carbonyl or RuO4 too far uphill, by about half of its enthalpy's mean size, so a lack of growth, or etching, may be false even where they agree. This model missed our pass mark against published processes (70% of each outcome right, and temperatures within 50 K, better than guessing their median and 75% in order). So did an earlier version, whose cases guided its changes. It ran at its own doses, on flat faces, and is fitted to no case, but wasn't built blind to any. Growth counted, self-limited or not, at any temperature that the paper tried, unless one foreign solid stayed favoured. The figures are rev-vdW-DF2's. Its new cases are too few for a pass. Of 6 processes that grew the metal, it grew it in 3, but all of those are just old cases with one more dose. In 6 that grew an oxide or a nitride, it grew no metal, but nothing else either. For 7 precursors, its temperatures of decomposition were a mean 219 K from the published ones (42% of the absolute temperature; +162 K with its sign), or 120 K (23%; +40 K) if their carbon can become graphite, against 85 K for guessing their median. Many of the published ones are only upper bounds, and one is disputed. On the old cases, which are no test of the changes, it grew the metal in 19 of the 24 that did (RPBE in 4, and rev-vdW-DF2 in 2 if every adsorbate crowds every other), and wrongly in 3 of the 11 that didn't. It was off by 78 K (16%; +58 K) in 18 lowest reported temperatures of growth, against 47 K for guessing, and by 267 K (50%; +255 K) in 8 of decomposition, or 126 K (24%; +37 K) with graphite, against 86 K. Temperatures outside 50 to 650 °C count as those ends, and without graphite 9 of the 15 precursors didn't decompose below 650 °C. Most of the processes that grew the metal burn the ligands of Ru, Rh or Ir, and none confirms the model's growth from a chloride, or of a silicide or an aluminide. The model also missed our pass mark on published processes for Co, Cu, Ni, Pt, W and four nitrides, with no silicide or aluminide among them. They were listed beforehand, but the model was then changed after runs on closely related cycles, and a few weren't calculated. In rev-vdW-DF2 it grew the metal in 13 of 15 that did (7 if every adsorbate crowds every other, and 4 in RPBE), though two of those were only a Cu precursor's own decomposition. The count stayed at 13 until more of nitrogen's steps were added, which made it 14, but that came after these results had been seen, so the gain is no test. It grew the metal in just 2 of 12 more that had been set aside as poorer tests. It grew a conducting nitride in 2 of 10 that did, and only from 450 °C. Of 28 that gave an oxide, another nitride or nothing, it wrongly grew the conductor in 11 (4 with that crowding), and nothing in 14. With O₂ or O₃ as the only co-reactant, all 12 processes of Co, Cu, Ni and W really gave oxides, but it gave the metal in 7. It was off by a mean 122 K (23% of the absolute temperature; +89 K with its sign) in 11 lowest reported temperatures of growth, most of all on the nitrides, against 79 K for guessing their median. In 11 temperatures of decomposition, many only bounds and none on Cu or Ni, it was off by 264 K (51%; +264 K), or 135 K (26%; +84 K) with graphite, against 66 K. Those figures count as 650 °C the 2 that didn't grow below that, and the 7 that didn't decompose (1 with graphite)."], "members": [{"member": "Mo(110)", "note": "With shared crowding, 0 K. At 400 °C rev-vdW-DF2 favours solid MoCl2 after MoCl5, by 0.37 eV an atom; and MoSi2 after Si2H6, by 0.58 eV an atom. The model keeps such atoms on top, for another dose to remove, so a real film may be less pure, or that solid. MoCl4 leaves as fast as its vapour pressure in the model allows at 50 to 75 °C in optB88-vdW. That rate is an upper bound, and the pressure can be several powers of ten off, so any etching, onset or end of growth there is unsure. ", "rev-vdW-DF2": 50.0, "r²SCAN+rVV10": 0.0, "optB88-vdW": 100.0, "RPBE": 25.0}, {"member": "Mo(111)", "note": "MoCl4 leaves as fast as its vapour pressure in the model allows at 75 °C in optB88-vdW. That rate is an upper bound, and the pressure can be several powers of ten off, so any etching, onset or end of growth there is unsure.", "rev-vdW-DF2": 0.0, "r²SCAN+rVV10": 0.0, "optB88-vdW": 0.0, "RPBE": 0.0}, {"member": "Mo(321)", "note": "With shared crowding, 50 K. At 300 °C rev-vdW-DF2 favours solid MoCl2 after MoCl5, by 0.43 eV an atom; and MoSi2 after Si2H6, by 1.06 eV an atom. The model keeps such atoms on top, for another dose to remove, so a real film may be less pure, or that solid. In the model all sites are alike, and each fragment and top has the best place that was found, so on this face every site can act as the step's edge, and the terraces have no paths of their own. MoCl4 leaves as fast as its vapour pressure in the model allows at 75 °C in optB88-vdW. That rate is an upper bound, and the pressure can be several powers of ten off, so any etching, onset or end of growth there is unsure. Up to 400 °C the film is etched as MoCl4 in only some functionals (350 to 400 °C in RPBE), so that may be their error.", "rev-vdW-DF2": 225.0, "r²SCAN+rVV10": 175.0, "optB88-vdW": 225.0, "RPBE": 225.0}, {"member": "Mo₃Si(110)", "note": "MoCl4 leaves as fast as its vapour pressure in the model allows at 75 °C in optB88-vdW. That rate is an upper bound, and the pressure can be several powers of ten off, so any etching, onset or end of growth there is unsure. At 150 °C in RPBE the cycles don't settle, but swing, and their mean is given. Such swings need the model's uniform layer, and may not be real. In rev-vdW-DF2 at 50 to 400 °C a dose converts or removes nearly all of the main solid in the one layer within reach, so with a deeper reach it might go on.", "rev-vdW-DF2": 0.0, "r²SCAN+rVV10": 0.0, "optB88-vdW": 0.0, "RPBE": 0.0}, {"member": "Mo₅Si₃(110)", "note": "MoCl4 leaves as fast as its vapour pressure in the model allows at 50 to 75 °C in optB88-vdW. That rate is an upper bound, and the pressure can be several powers of ten off, so any etching, onset or end of growth there is unsure. In rev-vdW-DF2 at 200 to 400 °C a dose converts or removes nearly all of the main solid in the one layer within reach, so with a deeper reach it might go on.", "rev-vdW-DF2": 0.0, "r²SCAN+rVV10": 0.0, "optB88-vdW": 0.0, "RPBE": 0.0}, {"member": "hexagonal MoSi₂(10-11)", "note": "MoCl4 leaves as fast as its vapour pressure in the model allows at 75 °C in optB88-vdW. That rate is an upper bound, and the pressure can be several powers of ten off, so any etching, onset or end of growth there is unsure. In rev-vdW-DF2 at 75 to 400 °C a dose converts or removes nearly all of the main solid in the one layer within reach, so with a deeper reach it might go on. Near or below the simulated amounts of Cl*, DFT's layers rebuild the face or react, so their saturation is unsure, and a real face may go on reacting.", "rev-vdW-DF2": 0.0, "r²SCAN+rVV10": 0.0, "optB88-vdW": 0.0, "RPBE": 0.0}, {"member": "tetragonal MoSi₂(110)", "note": "With shared crowding, 225 K. At 375 °C rev-vdW-DF2 favours solid MoCl2 after MoCl5, by 0.45 eV an atom. The model keeps such atoms on top, for another dose to remove, so a real film may be less pure, or that solid. MoCl4 leaves as fast as its vapour pressure in the model allows at 50 to 75 °C in optB88-vdW. That rate is an upper bound, and the pressure can be several powers of ten off, so any etching, onset or end of growth there is unsure. Up to 400 °C the film is etched as MoCl4 in only some functionals (375 to 400 °C in RPBE), so that may be their error. In rev-vdW-DF2 at 100 to 400 °C a dose converts or removes nearly all of the main solid in the one layer within reach, so with a deeper reach it might go on.", "rev-vdW-DF2": 100.0, "r²SCAN+rVV10": 0.0, "optB88-vdW": 125.0, "RPBE": 0.0}, {"member": "tetragonal MoSi₂(112)", "note": "In rev-vdW-DF2 at 200 to 400 °C a dose converts or removes nearly all of the main solid in the one layer within reach, so with a deeper reach it might go on. Near or below the simulated amounts of Cl* and Si*, DFT's layers rebuild the face or react, so their saturation is unsure, and a real face may go on reacting.", "rev-vdW-DF2": 0.0, "r²SCAN+rVV10": 0.0, "optB88-vdW": 0.0, "RPBE": 0.0}], "agreement": {"margin": 25.0, "all methods but RPBE": {"on_each_member's_sign": {"agree": 1, "disagree": 0, "too_close_to_tell": 7}, "on_each_pair's_order": {"agree": 7, "disagree": 0, "too_close_to_tell": 21}}, "all methods": {"on_each_member's_sign": {"agree": 1, "disagree": 0, "too_close_to_tell": 7}, "on_each_pair's_order": {"agree": 7, "disagree": 0, "too_close_to_tell": 21}}, "r²SCAN+rVV10 against rev-vdW-DF2": {"on_each_member's_sign": {"agree": 1, "disagree": 0, "too_close_to_tell": 7}, "on_each_pair's_order": {"agree": 7, "disagree": 0, "too_close_to_tell": 21}, "mean_difference": -25.0, "mean_absolute_difference_as_percent_of_the_mean_size": 53.3, "mean_absolute_difference_in_changes_between_members_as_percent_of_their_mean_size": 49.4}, "optB88-vdW against rev-vdW-DF2": {"on_each_member's_sign": {"agree": 3, "disagree": 0, "too_close_to_tell": 5}, "on_each_pair's_order": {"agree": 17, "disagree": 0, "too_close_to_tell": 11}, "mean_difference": 9.38, "mean_absolute_difference_as_percent_of_the_mean_size": 20.0, "mean_absolute_difference_in_changes_between_members_as_percent_of_their_mean_size": 21.3}, "RPBE against rev-vdW-DF2": {"on_each_member's_sign": {"agree": 1, "disagree": 0, "too_close_to_tell": 7}, "on_each_pair's_order": {"agree": 7, "disagree": 0, "too_close_to_tell": 21}, "mean_difference": -15.6, "mean_absolute_difference_as_percent_of_the_mean_size": 33.3, "mean_absolute_difference_in_changes_between_members_as_percent_of_their_mean_size": 37.1}}}]}